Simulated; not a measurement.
{"property": "nucleation of a metal on a surface: a small cluster, flat against heaped", "metal": "Ta", "atoms": 5, "substrate": "α-cristobalite SiO₂(101) with 4.9 single silanols per nm²", "series": ["Ta clusters on α-cristobalite SiO₂(101) with 4.9 single silanols per nm², by the number of atoms", "Clusters of 5 atoms on α-cristobalite SiO₂(101) with 4.9 single silanols per nm², by the metal", "Clusters of 5 Ta atoms, by the substrate"], "slab": "The slab was cut from the bulk crystal, with two sheets of tetrahedra. Its lowest layers are held at the bulk's places, and their cut bonds are capped with H. Its top was annealed with the learned potential PET-MAD-S 1.6, and r²SCAN+rVV10 then chose among several forms. Its cell has 112 atoms.", "method": "Plane-wave PAW DFT, with a dipole correction, a 2×2 k-mesh and 0.03 eV of Gaussian smearing, from which the energies are extrapolated to none. r²SCAN+rVV10 (cutoff 570 eV) chose the structures. PBEsol (510 eV) and rev-vdW-DF2 (510 eV) relaxed those again wherever they give a value, with no wider search. All are on r²SCAN+rVV10's lattice. In the DFT code each final energy had a search for lower electronic states with collinear spins, which doesn't try every magnetic order. There is no spin–orbit, zero-point or thermal term, and no vibrations were calculated. The free atom is in each method's lowest state, which needn't be the real atom's.", "search": "The learned potentials PET-MAD-S v1.6.0 and PET-OMat-S v1.0.0 (with D3) and a third one relaxed 510 random, grown and altered starts, and any that split or came within 4.3 Å of its periodic image was dropped. r²SCAN+rVV10 at 450 eV on a 1×1 k-mesh shifted off Γ began to relax 19 of their low structures, and went on with 8, of which 4 had the full settings. A potential also chose some of the relaxations' steps, but every structure here ends on DFT's own forces (at most 0.06 eV/Å, or 0.08 in the other relaxed methods).", "definitions": "A cluster is heaped if an atom sits on top of others, or stands over 1.2 Å above one and clearly further from the slab, so an upright one counts. Any other is called flat, and can be tilted, puckered or even three-dimensional. Either may be a saddle. One under which a bond of the slab has parted counts apart, as reacted. Reactions, alloying and defects weren't searched for. But for their difference, the energies are of the lower of flat and heaped, and a positive binding is a gain.", "known_errors": "This method missed our own marks against measurements. In r²SCAN+rVV10, dimers' binding on metals had a median error of 47% (0.09 eV; always guessing the measured median gives 34%), too strong in 6 of 14, with the right sign in 10 of 11 changes over 0.1 eV. Lone atoms' binding, nearly all on metals, had a median error of 26% (0.53 eV; always guessing the measured median gives 15%), too strong in 21 of 26, with the right sign in 48 of 62 changes over 0.1 eV. Whether the flat cluster of six is the lower gave the observed wetting in 50 of 59 pairs, and wrongly said 'wets' in 9 and 'does not wet' in 0, while guessing that metals alone are wetted gets 50. No nitride, silica or passivated face was among these. A search of twice the effort from another seed, on 25 random pairs of this sort, ended over 0.1 eV lower for 8 of 129 structures and as much higher for 1 (by at most 1.2 eV, or 11% of that one's binding against free atoms). It found 6 forms that the first hadn't, and missed 3. With a denser mesh (and a metal one layer thicker) or a wider sheet, the binding per atom of 12 clusters of four against free atoms moved by at most 0.09 eV (2%). Heaped less flat moved by at most 0.11 eV (10% of its mean size), but for one case whose new search missed the lowest heap, by 2.0 eV.", "doubts": ["Some of these results are doubtful; see the notes after them."], "note": "Its flat form's atoms differ in height by 1.3 Å, so that form isn't a level layer.", "energies_eV": {"heaped less flat, for the whole cluster (positive if flat is lower)": {"r²SCAN+rVV10": -3.04, "PBEsol": -2.84, "rev-vdW-DF2": -2.99}, "binding per atom, against lone adatoms": {"r²SCAN+rVV10": 3.82}, "binding of the last atom, against a lone adatom": {"r²SCAN+rVV10": 5.55}, "energy per atom over the bulk metal": {"r²SCAN+rVV10": 3.26, "PBEsol": 3.19, "rev-vdW-DF2": 3.06}, "binding per atom, against free atoms": {"r²SCAN+rVV10": 5.04, "PBEsol": 5.75, "rev-vdW-DF2": 5.2}, "binding against two clusters, of 3 and 2 atoms": {"r²SCAN+rVV10": 6.62, "PBEsol": 6.8}}, "agreement_on_the_sign": {"heaped less flat, for the whole cluster (positive if flat is lower)": "all 3 methods agree"}, "changes_of_form": ["Of the flat structures that r²SCAN+rVV10 followed, 2 reacted with the surface and 3 became heaped. So the one that is given may be barely stable, or a saddle."], "reacted_over_the_lowest_intact_in_r²SCAN+rVV10_eV": -3.92, "structures_in_r²SCAN+rVV10": {"surface_cell_ang": [[12.86, 0.0], [-2.05, 12.69]], "flat": {"shape": "three-dimensional", "raised_atoms": 0, "distances_between_neighbours_ang": [2.36, 2.46, 2.49, 2.49, 2.52, 2.74, 2.77], "each_atom's_nearest_in_the_slab_ang": ["O 2.39, H 2.65", "O 2.34", "O 2.23, Si 2.54", "O 2.27", "O 2.10"], "heights_over_the_clean_slab's_highest_atom_but_H_ang": [0.89, 0.8, 0.32, 1.47, 1.63], "largest_move_of_a_slab_atom_but_H_ang": 1.74, "bader_charge_e": 1.33, "atoms'_Hirshfeld_moments_muB": [0.5, 0.1, -0.4, 0.9, 0.0], "moment_of_the_cell_muB": 1.0, "highest_filled_and_lowest_empty_level_on_the_mesh_from_the_vacuum_eV": [-3.74, -2.87], "binding_within_the_cluster_lifted_off_and_frozen_eV": 18.76, "binding_of_that_frozen_cluster_to_the_slab_eV": 3.42, "distance_to_its_periodic_image_ang": 8.5, "atoms_from_its_middle_ang": ["Ta -1.15 1.34 -0.14", "Ta 1.19 -0.15 -0.22", "Ta -1.34 -1.10 -0.70", "Ta 0.95 2.24 0.45", "Ta 0.34 -2.34 0.61"], "nearest_slab_atoms_ang": ["O 1.48 -3.35 -0.83", "O -0.79 -1.26 -2.86", "O 1.96 3.26 -1.31", "O 1.83 -1.10 -2.26", "O -2.00 2.12 -2.23", "Si 0.53 -2.22 -2.01", "O -3.19 -2.83 -1.45", "H -3.56 0.27 -0.27", "H 1.24 -4.29 -0.98", "H 2.77 3.74 -1.05", "H -3.20 -3.31 -0.62", "Si -3.35 1.14 -2.34", "O -4.12 0.73 -0.95", "Si -2.02 -1.21 -3.89", "O -3.06 -0.07 -3.37"]}, "heaped": {"shape": "three-dimensional", "raised_atoms": 1, "distances_between_neighbours_ang": [2.49, 2.49, 2.55, 2.55, 2.57, 2.57, 2.72, 2.79, 2.94], "each_atom's_nearest_in_the_slab_ang": ["O 2.17", "O 4.57", "O 2.17", "O 2.38, O 2.67", "O 2.42"], "heights_over_the_clean_slab's_highest_atom_but_H_ang": [0.82, 3.04, 1.4, 0.81, 1.23], "largest_move_of_a_slab_atom_but_H_ang": 1.07, "bader_charge_e": 1.19, "atoms'_Hirshfeld_moments_muB": [-0.2, 0.3, 0.3, 0.2, 0.3], "moment_of_the_cell_muB": 1.0, "highest_filled_and_lowest_empty_level_on_the_mesh_from_the_vacuum_eV": [-3.37, -2.58], "binding_within_the_cluster_lifted_off_and_frozen_eV": 21.91, "binding_of_that_frozen_cluster_to_the_slab_eV": 3.31, "distance_to_its_periodic_image_ang": 9.3, "atoms_from_its_middle_ang": ["Ta -0.62 1.36 -0.64", "Ta 0.21 -0.12 1.58", "Ta -1.88 -0.71 -0.06", "Ta 0.52 -1.35 -0.65", "Ta 1.77 0.83 -0.23"], "nearest_slab_atoms_ang": ["O -0.79 1.41 -2.80", "O -3.18 -1.24 -1.71", "O 1.52 -3.41 -1.32", "O 3.43 1.89 -1.64", "Si -2.03 0.07 -2.51", "O 0.64 -2.06 -3.22", "H -3.17 -2.17 -2.02", "H 2.14 -3.89 -0.76", "H 4.33 2.00 -1.31", "Si 1.92 -3.00 -2.88", "H -1.61 -3.62 -1.20", "Si 0.36 1.94 -3.80"]}, "reacted": {"shape": "three-dimensional", "distances_between_neighbours_ang": [2.44, 2.5, 2.5, 2.51, 2.64, 2.68, 2.77, 2.84, 2.88], "each_atom's_nearest_in_the_slab_ang": ["O 2.27", "H 1.90, H 1.91, O 1.98, O 2.19", "H 1.94", "H 1.89", "O 2.11"], "heights_over_the_clean_slab's_highest_atom_but_H_ang": [1.79, 1.12, 3.44, 3.42, 1.45], "slab_bonds_parted": {"H–O": 2}, "largest_move_of_a_slab_atom_but_H_ang": 0.47, "bader_charge_e": 2.58, "atoms'_Hirshfeld_moments_muB": [0.4, 0.0, 0.3, 0.1, 0.1], "moment_of_the_cell_muB": 1.0, "highest_filled_and_lowest_empty_level_on_the_mesh_from_the_vacuum_eV": [-3.68, -2.86], "distance_to_its_periodic_image_ang": 9.8, "atoms_from_its_middle_ang": ["Ta 1.40 -0.48 -0.45", "Ta -1.15 -0.48 -1.12", "Ta -0.61 0.76 1.19", "Ta -0.11 -1.63 1.17", "Ta 0.48 1.83 -0.79"], "nearest_slab_atoms_ang": ["H -1.46 -2.04 -0.08", "H -2.20 0.54 0.11", "O -1.23 -1.65 -2.72", "O -1.05 1.43 -2.20", "O 2.44 -1.59 -2.14", "H 2.38 -2.56 -2.11", "O 0.22 3.22 -3.56", "Si -1.03 2.18 -3.63"]}}, "lone_adatom": {"binding_against_the_free_atom_eV": {"r²SCAN+rVV10": 1.22}, "in_r²SCAN+rVV10": {"each_atom's_nearest_in_the_slab_ang": ["O 2.14, O 2.16"], "heights_over_the_clean_slab's_highest_atom_but_H_ang": [0.55], "largest_move_of_a_slab_atom_but_H_ang": 0.58, "bader_charge_e": 0.31, "atoms'_Hirshfeld_moments_muB": [2.7], "moment_of_the_cell_muB": 3.0, "highest_filled_and_lowest_empty_level_on_the_mesh_from_the_vacuum_eV": [-3.37, -2.01]}}, "free_atom's_unpaired_electrons": {"r²SCAN+rVV10": 3.0, "PBEsol": 3.0, "rev-vdW-DF2": 3.0, "HSE06+D3(BJ)": 3.0}, "bulk_metal_cohesive_energy_eV": {"r²SCAN+rVV10": 8.3, "PBEsol": 8.93, "rev-vdW-DF2": 8.26}, "clean_slab_in_r²SCAN+rVV10": {"band_edges_from_the_vacuum_on_a_2x2_mesh_through_Gamma_eV": [-8.31, -1.59]}, "other_runs": "Those of the lone adatom, the clean slab and the other references are in this pair's record of two atoms, and each smaller cluster's in its own.", "notes_on_the_results": {"doubts": ["Under the flat cluster of 4, a slab atom over 4.5 Å away moved by 1.1 Å, so its energy may include a change of the surface itself.", "Under the flat cluster, a slab atom over 4.5 Å away moved by 1.7 Å, so its energy may include a change of the surface itself.", "Under the heaped cluster, a slab atom over 4.5 Å away moved by 1.0 Å, so its energy may include a change of the surface itself.", "With 1, 2, 3, 4 and 5 Ta a reacted structure lies lower in r²SCAN+rVV10, so the intact ones that the energies use are only metastable.", "The program questioned the state or energy of the heaped cluster in r²SCAN+rVV10 (unconfirmed_state)."]}, "run_times": ["relaxations with a learned potential, and not DFT, 4 runs (117 atoms): 1 to 43 s each on one shared H100.", "search for a cluster's structures on the learned potential PET-MAD-S v1.6.0 (117 atoms): 1,928 s on 8 vCPUs (AMD EPYC).", "search for a cluster's structures on the learned potential PET-OMat-S v1.0.0 (117 atoms): 2,020 s on 8 vCPUs (AMD EPYC).", "r²SCAN+rVV10 points of a first look at a cluster, in the DFT code, 6 runs (117 atoms): 310 to 502 s each on 8 vCPUs (AMD EPYC).", "r²SCAN+rVV10 points of a first look at a cluster (first steps chosen on PET-MAD-S v1.6.0, corrected to them), in the DFT code, 5 runs (117 atoms): 253 to 777 s each on 8 vCPUs (AMD EPYC).", "r²SCAN+rVV10 points of a first look at a cluster (first steps chosen on PET-OMat-S v1.0.0, corrected to them), in the DFT code, 8 runs (117 atoms): 227 to 722 s each on 8 vCPUs (AMD EPYC).", "r²SCAN+rVV10 points that relax a cluster (first steps chosen on PET-OMat-S v1.0.0, corrected to them), in the DFT code, 3 runs (117 atoms): 423 to 2,298 s each on 8 vCPUs (AMD EPYC).", "r²SCAN+rVV10 points that relax a cluster (first steps chosen on PET-MAD-S v1.6.0, corrected to them), in the DFT code, 2 runs (117 atoms): 379 to 475 s each on 8 vCPUs (AMD EPYC).", "r²SCAN+rVV10 points that relax a cluster, in the DFT code, 3 runs (117 atoms): 444 to 1,373 s each on 8 vCPUs (AMD EPYC).", "r²SCAN+rVV10 points that relax a cluster, with the search for lower states (first steps chosen on PET-OMat-S v1.0.0, corrected to them), in the DFT code (117 atoms): 1,063 s on 16 vCPUs (AMD EPYC).", "r²SCAN+rVV10 points that relax a cluster, with the search for lower states, in the DFT code, 2 runs (117 atoms): 1,076 to 1,367 s each on 16 vCPUs (AMD EPYC).", "r²SCAN+rVV10 points that relax a cluster, with the search for lower states (first steps chosen on PET-MAD-S v1.6.0, corrected to them), in the DFT code (117 atoms): 953 s on 16 vCPUs (AMD EPYC).", "PBEsol points that relax a cluster, with the search for lower states (first steps chosen on PET-OMat-S v1.0.0, corrected to them), in the DFT code (117 atoms): 446 s on 16 vCPUs (AMD EPYC).", "rev-vdW-DF2 points that relax a cluster, with the search for lower states (first steps chosen on PET-OMat-S v1.0.0, corrected to them), in the DFT code (117 atoms): 371 s on 16 vCPUs (AMD EPYC).", "r²SCAN+rVV10 single points of a cluster lifted off its slab, with the search for lower states, in the DFT code, 2 runs (5 atoms): 204 to 610 s each on 8 vCPUs (AMD EPYC).", "PBEsol points that relax a cluster, with the search for lower states, in the DFT code (117 atoms): 435 s on 16 vCPUs (AMD EPYC).", "rev-vdW-DF2 points that relax a cluster, with the search for lower states, in the DFT code (117 atoms): 368 s on 16 vCPUs (AMD EPYC)."]}